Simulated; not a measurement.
{"material": "P6₃/mmc WS₂(0001) on Fd-3m MgAl₂O₄(111)", "family": "junctions of semiconductors and insulators", "design": {"substrate": "MgAl2O4", "film": "WS2", "fit": 1}, "method": "One abrupt interface between two stoichiometric slabs in vacuum, at 0 K, with the film strained to the substrate. Each crystal was relaxed beforehand in r²SCAN+rVV10 in VASP. The learned potential PET-MAD ranked its faces and endings, and with D3 chose the arrangement, and but for a ferromagnet set the film's thinning and inner displacements and each slab's far face, which DFT holds as they are. r²SCAN+rVV10 in our DFT code (PAW, 480 eV, dipole correction) relaxed up to 6 Å on each side of the interface, and the same atoms of each slab alone, for up to three pairs of endings. The values are those of the pair with the highest work of separation less what its two cuts cost in the potential. Band edges are those of the unstrained bulk crystals in HSE06, plus any spin–orbit shift from r²SCAN in VASP, lined up by the atoms' potentials in each slab's middle, and followed to the interface along any field there.", "check_against_measurements": {"summary": "The valence offsets were compared with published measurements on 103 pairs, whatever face was measured, and the conduction offsets on 40, many of them derived from measured gaps. They were 0.91 and 0.93 eV off (root mean square). Half of the valence offsets were within 0.38 eV, but 19 missed by over 1 eV, and the worst by 3.9 eV. Sorted afterwards, those with a face that is said to be made neutral by a partly filled plane, or with a warning of a field, did no better than predicting no change, and those with a gap of over 6 eV were about 1.2 eV off. The work and the dipole are unchecked. About a fifth of the library was added after this comparison: most of its magnets, ordered alloys and semimetals, every crystal of over 24 atoms, and those with Pr, Nd or a noble gas.", "properties": {"valence offset": {"bar": "missed, with a mean error in a change of 0.92 eV, against a bar of 0.35 and 1.76 for predicting no change", "least_change_taken_as_resolved": "0.95 eV"}, "conduction offset": {"bar": "missed, with a mean error in a change of 0.70 eV, against a bar of 0.35 and 1.42 for predicting no change", "least_change_taken_as_resolved": "0.95 eV"}}}, "known_limit": "Our DFT code often warns that a k-mesh, which is shifted off Γ, lacks the crystal's symmetry. For 107 bulk crystals with that warning, the HSE06 gaps were within 0.1 eV of VASP's. Its effect on the slabs is untested.", "warnings": ["Nothing tests whether the two crystals would react, or whether this interface could be grown. Other faces, endings or oxygen contents can give very different values."], "caution": "Some of these results are doubtful; see the notes after them.", "substrate": {"formula": "MgAl2O4", "space_group": "Fd-3m", "lattice_lengths_A": [8.062, 8.062, 8.062], "face": "(111)", "cells_in_the_ending": 2, "outer_planes_before_relaxing": "Al, Mg₂ at 0.6 Å, O₈ at 1.3 Å, Al₆ at 2.3 Å", "hse06_gap_eV": 7.27, "spin_orbit_coupling_included": false, "bare_ionisation_energy_eV": 5.28, "bare_electron_affinity_eV": -1.99}, "film": {"formula": "WS2", "space_group": "P6_3/mmc", "lattice_lengths_A": [3.167, 3.167, 12.419], "face": "(0001)", "cells_in_the_ending": 1, "outer_planes_before_relaxing": "S, W at 1.6 Å", "hse06_gap_eV": 1.5, "spin_orbit_coupling_included": true, "bare_ionisation_energy_eV": 5.66, "bare_electron_affinity_eV": 4.16}, "fit": "6 cells of WS₂(0001) on 2 of MgAl₂O₄(111), with [1-100] along [1-10], in 56.3 Å² and 184 atoms; the film is strained by +3.9% and +3.9% in the plane and −1.3% along its normal", "values": {"valence_offset_eV": 0.3, "conduction_offset_eV": -5.46, "work_of_separation_J_per_m2": 0.79, "shortest_distance_across_A": 2.32, "interface_dipole_eV": 0.68, "alignment": "straddling (type I), with the lower conduction edge in WS₂ and the higher valence edge in WS₂"}, "standard_errors": {}, "definitions": {"valence_offset_eV": "The film's valence edge less the substrate's.", "conduction_offset_eV": "The film's conduction edge less the substrate's.", "work_of_separation_J_per_m2": "The energy to part the interface into two relaxed slabs, with the film still strained.", "shortest_distance_across_A": "The shortest distance between an atom of the substrate and one of the film.", "interface_dipole_eV": "How far joining raises the film's levels against the substrate's, from where a common vacuum level puts them."}, "search": ["the learned potential PET-MAD, with D3's dispersion, relaxed 32 placings, and has a work of separation of 1.12 J/m² for this one", "MgAl₂O₄(111) is made neutral by a partly filled outer plane, and ends, before relaxing and in 2 cells of its face, in Al, Mg₂ at 0.6 Å, O₈ at 1.3 Å, Al₆ at 2.3 Å", "WS₂ ends, before relaxing and in one cell of its face, in S, W at 1.6 Å"], "other_endings": [], "bonding": "shortest distance across 2.32 Å (S–Al, the film's atom first); contacts within 1.17 times their covalent radii and 0.7 Å of both atoms' shortest: S–Al 1.8 per nm² at 2.32 Å, S–Mg 3.6 per nm² at 2.63–2.67 Å", "structure": {"cell_A": [[-2.85, 4.937, 0.0], [-8.551, -4.937, 0.0], [0.0, 0.0, 56.0]], "symbols": "Al Mg Mg O O O O O O O O Al Al Al Al Al Al O O O O O O O O Mg Mg Al Al Mg Mg O O O O O O O O Al Al Al Al Al Al O O O O O O O O Mg Mg Al Al Mg Mg O O O O O O O O Al Al Al Al Al Al O O O O O O O O Mg Mg Al Al Mg Mg O O O O O O O O Al Al Al Al Al Al O O O O O O O O Mg Mg Al S W S S W S S W S S W S S W S S W S S W S S W S S W S S W S S W S S W S S W S S W S S W S S W S S W S S W S S W S S W S S W S S W S S W S S W S", "substrate_atoms": 112, "positions_from_the_learned_potential_A": [[-5.71, 3.28, 7.16], [-8.65, 1.59, 7.54], [-2.75, 1.71, 7.61], [-7.18, -2.41, 8.24], [-4.18, -2.41, 7.96], [-8.53, -0.07, 8.24], [-4.41, 2.51, 7.95], [-9.87, -2.41, 8.28], [-2.88, -0.14, 7.94], [-2.87, 4.93, 8.27], [-5.69, 0.01, 8.27], [-4.37, -0.79, 9.24], [-4.16, 4.18, 9.27], [-5.72, 1.55, 9.25], [-9.93, -0.8, 9.14], [-7.17, -0.85, 9.11], [-8.51, -3.26, 9.14], [-2.85, -1.64, 10.03], [-8.52, -1.63, 10.22], [-6.94, 0.78, 10.38], [-7.32, -4.22, 10.36], [-5.65, -1.46, 10.38], [-1.31, 0.7, 10.37], [-4.38, 0.76, 10.32], [-2.9, 3.45, 10.37], [-8.59, 1.62, 10.95], [-2.81, 1.67, 11.0], [-8.54, -4.93, 11.55], [-5.72, -0.01, 11.57], [-5.7, 3.29, 12.06], [-8.55, -1.65, 12.11], [-4.43, -0.73, 12.79], [-1.27, -0.73, 12.79], [-5.7, 1.47, 12.79], [-10.13, -0.73, 12.79], [-6.97, -0.73, 12.79], [-8.55, -3.47, 12.79], [-5.7, -3.29, 12.92], [-2.85, 1.65, 12.92], [-1.43, 0.82, 13.89], [-7.13, -4.11, 13.89], [-2.85, 3.29, 13.89], [-7.13, 0.82, 13.89], [-4.28, 0.82, 13.89], [-5.7, -1.65, 13.89], [-0.0, -0.0, 14.87], [-5.7, -0.0, 14.87], [-4.12, 2.38, 14.99], [-4.43, -2.56, 14.99], [-2.85, 0.18, 14.99], [-6.97, -2.56, 14.99], [-1.58, 2.38, 14.99], [-8.55, 0.18, 14.99], [-2.85, -1.65, 15.64], [-8.55, -1.65, 15.64], [-5.7, -3.29, 16.22], [-2.85, 1.65, 16.22], [-0.0, -0.0, 16.8], [-5.7, -0.0, 16.8], [-1.58, 0.91, 17.44], [-6.97, -4.03, 17.44], [-2.85, 3.11, 17.44], [-7.28, 0.91, 17.44], [-4.12, 0.91, 17.44], [-5.7, -1.82, 17.44], [-2.85, -1.65, 17.57], [-8.55, -1.65, 17.57], [-7.13, -2.47, 18.55], [-4.28, -2.47, 18.55], [-8.55, 0.0, 18.55], [-4.28, 2.47, 18.55], [-1.43, 2.47, 18.55], [-2.85, -0.0, 18.55], [-5.7, -3.29, 19.52], [-2.85, 1.65, 19.52], [-9.82, -0.91, 19.65], [-1.58, -0.91, 19.65], [-8.55, -3.11, 19.65], [-4.12, -0.91, 19.65], [-7.28, -0.91, 19.65], [-5.7, 1.82, 19.65], [-11.4, 0.0, 20.35], [-5.7, -0.0, 20.37], [-5.68, 3.3, 20.88], [-8.56, -1.65, 20.9], [-8.59, 1.62, 21.46], [-2.81, 1.67, 21.51], [-7.25, -2.35, 22.06], [-4.16, -2.4, 22.1], [-8.51, -0.17, 22.06], [-4.46, 2.52, 22.06], [-9.79, -2.36, 22.08], [-2.9, -0.18, 22.06], [-2.87, 4.92, 22.24], [-5.7, 0.0, 22.35], [-4.2, -0.85, 23.18], [-4.24, 4.13, 23.34], [-5.69, 1.73, 23.18], [-10.01, -0.83, 23.32], [-7.22, -0.88, 23.16], [-8.58, -3.32, 23.32], [-2.87, -1.66, 24.16], [-8.53, -1.63, 24.17], [-6.99, 0.77, 24.42], [-7.22, -4.16, 24.18], [-5.68, -1.5, 24.42], [-1.36, 0.76, 24.22], [-4.4, 0.76, 24.42], [-2.87, 3.37, 24.22], [-5.78, -3.33, 24.89], [-2.78, 1.68, 24.91], [-5.7, 0.0, 25.25], [-1.9, -0.01, 48.84], [-0.95, 1.64, 47.31], [-1.9, -0.01, 45.78], [-0.96, 1.63, 42.72], [-1.91, -0.01, 41.19], [-0.96, 1.64, 39.66], [-1.9, -0.01, 36.59], [-0.95, 1.63, 35.06], [-1.9, -0.01, 33.53], [-2.85, 4.93, 30.57], [-3.82, 3.31, 29.03], [-2.85, 4.92, 27.48], [-4.75, -1.65, 48.84], [-3.8, -0.01, 47.31], [-4.75, -1.65, 45.78], [-3.81, -0.01, 42.72], [-4.76, -1.66, 41.19], [-3.81, -0.01, 39.66], [-4.75, -1.66, 36.59], [-3.8, -0.01, 35.06], [-4.75, -1.66, 33.53], [-2.85, -1.64, 30.58], [-6.66, 1.7, 29.03], [-5.69, 3.3, 27.49], [-4.75, 1.64, 48.84], [-3.8, 3.28, 47.31], [-4.75, 1.64, 45.78], [-3.81, 3.28, 42.72], [-4.76, 1.63, 41.19], [-3.81, 3.28, 39.66], [-4.75, 1.63, 36.59], [-3.8, 3.28, 35.06], [-4.75, 1.63, 33.53], [-2.85, 1.64, 30.54], [-3.76, -0.03, 29.03], [-2.84, 1.65, 27.54], [-7.6, -3.3, 48.84], [-6.65, -1.65, 47.31], [-7.6, -3.3, 45.78], [-6.66, -1.66, 42.72], [-7.61, -3.3, 41.19], [-6.66, -1.66, 39.66], [-7.6, -3.3, 36.59], [-6.65, -1.66, 35.06], [-7.6, -3.3, 33.53], [-5.72, -3.3, 30.54], [-9.52, -0.04, 29.03], [-8.57, 1.63, 27.53], [-7.6, -0.01, 48.84], [-6.65, 1.64, 47.31], [-7.6, -0.01, 45.78], [-6.66, 1.63, 42.72], [-7.61, -0.01, 41.19], [-6.66, 1.64, 39.66], [-7.6, -0.01, 36.59], [-6.65, 1.63, 35.06], [-7.6, -0.01, 33.53], [-5.71, -0.0, 30.52], [-6.71, -1.68, 29.03], [-5.71, -0.0, 27.57], [-1.9, 3.28, 48.84], [-9.5, -0.01, 47.31], [-1.9, 3.28, 45.78], [-9.51, -0.01, 42.72], [-1.91, 3.28, 41.19], [-9.51, -0.01, 39.66], [-1.9, 3.28, 36.59], [-9.5, -0.01, 35.06], [-1.9, 3.28, 33.53], [-8.56, -1.66, 30.57], [-9.47, -3.31, 29.03], [-8.57, -1.67, 27.49]], "relaxed_positions_A": [[-5.71, 3.28, 7.16], [-8.65, 1.59, 7.54], [-2.75, 1.71, 7.61], [-7.18, -2.41, 8.24], [-4.18, -2.41, 7.96], [-8.53, -0.07, 8.24], [-4.41, 2.51, 7.95], [-9.87, -2.41, 8.28], [-2.88, -0.14, 7.94], [-2.87, 4.93, 8.27], [-5.69, 0.01, 8.27], [-4.37, -0.79, 9.24], [-4.16, 4.18, 9.27], [-5.72, 1.55, 9.25], [-9.93, -0.8, 9.14], [-7.17, -0.85, 9.11], [-8.51, -3.26, 9.14], [-2.85, -1.64, 10.03], [-8.52, -1.63, 10.22], [-6.94, 0.78, 10.38], [-7.32, -4.22, 10.36], [-5.65, -1.46, 10.38], [-1.31, 0.7, 10.37], [-4.38, 0.76, 10.32], [-2.9, 3.45, 10.37], [-8.59, 1.62, 10.95], [-2.81, 1.67, 11.0], [-8.54, -4.93, 11.55], [-5.72, -0.01, 11.57], [-5.7, 3.29, 12.06], [-8.55, -1.65, 12.11], [-4.43, -0.73, 12.79], [-1.27, -0.73, 12.79], [-5.7, 1.47, 12.79], [-10.13, -0.73, 12.79], [-6.97, -0.73, 12.79], [-8.55, -3.47, 12.79], [-5.7, -3.29, 12.92], [-2.85, 1.65, 12.92], [-1.43, 0.82, 13.89], [-7.13, -4.11, 13.89], [-2.85, 3.29, 13.89], [-7.13, 0.82, 13.89], [-4.28, 0.82, 13.89], [-5.7, -1.65, 13.89], [0.0, 0.0, 14.87], [-5.7, 0.0, 14.87], [-4.12, 2.38, 14.99], [-4.43, -2.56, 14.99], [-2.85, 0.18, 14.99], [-6.97, -2.56, 14.99], [-1.58, 2.38, 14.99], [-8.55, 0.18, 14.99], [-2.85, -1.65, 15.64], [-8.55, -1.65, 15.64], [-5.7, -3.29, 16.22], [-2.85, 1.65, 16.22], [0.0, 0.0, 16.8], [-5.7, 0.0, 16.8], [-1.58, 0.91, 17.44], [-6.97, -4.03, 17.44], [-2.85, 3.11, 17.44], [-7.28, 0.91, 17.44], [-4.12, 0.91, 17.44], [-5.7, -1.82, 17.44], [-2.85, -1.65, 17.57], [-8.55, -1.65, 17.57], [-7.13, -2.47, 18.55], [-4.28, -2.47, 18.55], [-8.55, 0.0, 18.55], [-4.28, 2.47, 18.55], [-1.43, 2.47, 18.55], [-2.85, 0.0, 18.55], [-5.7, -3.29, 19.52], [-2.85, 1.65, 19.52], [-9.82, -0.91, 19.65], [-1.58, -0.91, 19.65], [-8.55, -3.11, 19.65], [-4.12, -0.91, 19.65], [-7.28, -0.91, 19.65], [-5.7, 1.82, 19.65], [-11.4, 0.0, 20.32], [-5.7, -0.0, 20.33], [-5.68, 3.3, 20.85], [-8.57, -1.66, 20.88], [-8.59, 1.62, 21.43], [-2.81, 1.67, 21.47], [-7.26, -2.36, 22.09], [-4.16, -2.4, 22.11], [-8.53, -0.17, 22.09], [-4.44, 2.53, 22.08], [-9.8, -2.36, 22.11], [-2.88, -0.18, 22.08], [-2.86, 4.93, 22.24], [-5.7, 0.0, 22.35], [-4.2, -0.85, 23.17], [-4.25, 4.13, 23.3], [-5.69, 1.73, 23.17], [-10.01, -0.83, 23.3], [-7.22, -0.88, 23.16], [-8.57, -3.31, 23.3], [-2.87, -1.66, 24.17], [-8.52, -1.63, 24.2], [-6.99, 0.77, 24.42], [-7.24, -4.18, 24.22], [-5.68, -1.5, 24.42], [-1.35, 0.76, 24.24], [-4.39, 0.76, 24.42], [-2.87, 3.39, 24.24], [-5.77, -3.33, 24.83], [-2.79, 1.68, 24.86], [-5.69, 0.01, 25.22], [-1.9, -0.01, 48.92], [-0.95, 1.64, 47.39], [-1.9, -0.0, 45.86], [-0.96, 1.64, 42.79], [-1.91, -0.01, 41.26], [-0.96, 1.64, 39.74], [-1.91, -0.01, 36.67], [-0.96, 1.64, 35.14], [-1.91, -0.01, 33.61], [-2.85, 4.93, 30.51], [-3.81, 3.31, 28.99], [-2.85, 4.92, 27.43], [-4.75, -1.65, 48.92], [-3.8, -0.01, 47.39], [-4.75, -1.65, 45.86], [-3.81, -0.01, 42.79], [-4.76, -1.65, 41.26], [-3.81, -0.01, 39.74], [-4.76, -1.65, 36.67], [-3.81, -0.01, 35.14], [-4.76, -1.65, 33.61], [-2.84, -1.64, 30.54], [-6.66, 1.69, 29.01], [-5.69, 3.29, 27.45], [-4.75, 1.64, 48.92], [-3.8, 3.29, 47.39], [-4.75, 1.64, 45.86], [-3.81, 3.28, 42.79], [-4.76, 1.64, 41.26], [-3.81, 3.28, 39.74], [-4.76, 1.64, 36.67], [-3.81, 3.28, 35.14], [-4.76, 1.64, 33.61], [-2.84, 1.65, 30.5], [-3.76, -0.02, 29.0], [-2.84, 1.64, 27.5], [-7.6, -3.3, 48.92], [-6.65, -1.65, 47.39], [-7.6, -3.3, 45.86], [-6.66, -1.65, 42.79], [-7.61, -3.3, 41.26], [-6.66, -1.65, 39.74], [-7.61, -3.3, 36.67], [-6.66, -1.65, 35.14], [-7.61, -3.3, 33.61], [-5.72, -3.31, 30.51], [-9.52, -0.04, 28.98], [-8.57, 1.63, 27.49], [-7.6, -0.01, 48.92], [-6.65, 1.64, 47.39], [-7.6, -0.0, 45.86], [-6.66, 1.64, 42.79], [-7.61, -0.01, 41.26], [-6.66, 1.64, 39.74], [-7.61, -0.01, 36.67], [-6.66, 1.64, 35.14], [-7.61, -0.01, 33.61], [-5.71, -0.01, 30.49], [-6.71, -1.67, 29.0], [-5.71, 0.0, 27.55], [-1.9, 3.28, 48.92], [-9.5, -0.01, 47.39], [-1.9, 3.29, 45.86], [-9.51, -0.01, 42.79], [-1.91, 3.28, 41.26], [-9.51, -0.01, 39.74], [-1.91, 3.28, 36.67], [-9.51, -0.01, 35.14], [-1.91, 3.28, 33.61], [-8.57, -1.66, 30.52], [-9.47, -3.3, 28.98], [-8.57, -1.66, 27.43]], "largest_force_eV_per_A": 0.018}, "notes_on_the_results": {"warnings": ["The slab of MgAl₂O₄ carries a field, by which its levels are put 0.14 eV lower at the interface than in its middle. The values are less sure for that.", "Alone, the slab of MgAl₂O₄ has states deep in its gap, as a face that isn't fully reconstructed does. Its bare levels, the dipole and the work may therefore be far from a real surface's.", "The joined cell has next to no gap in r²SCAN, so the offsets depend on how the states there are filled.", "The interface has rearranged, moving an atom of W in WS₂ by 1.9 Å. The work includes that, and another search could end elsewhere."]}, "run_times": ["structure search with the learned potential PET-MAD and D3 (184 atoms): 478 s on 16 vCPUs (AMD EPYC).", "r²SCAN+rVV10 potentials and edges of a bulk crystal in our DFT code, 2 runs (6 to 14 atoms): 4 to 7 s each on 16 vCPUs (AMD EPYC).", "HSE06 band edges of a bulk crystal in our DFT code, 2 runs (6 to 14 atoms): 10 to 11 s each on 16 vCPUs (AMD EPYC, Intel Xeon).", "r²SCAN+rVV10 relaxation of a slab in our DFT code, 3 runs (72 to 184 atoms): 50 to 1,147 s each on 16 vCPUs (AMD EPYC, Intel Xeon).", "r²SCAN+rVV10 single point of a slab in our DFT code, 3 runs (72 to 184 atoms): 24 to 327 s each on 16 vCPUs (AMD EPYC)."]}